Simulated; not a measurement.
{"formula": "CsTlTiO3", "space_group": "Cmcm", "property": "orbital make-up of the electronic states", "method": {"name": "r²SCAN, with Löwdin's projections of the states", "program": "our DFT code", "known_error": "In our tests on 61 crystals, our DFT code and VASP agreed within 0.05 eV on a centre and 1 point on a share nine times in ten, but another choice of orbitals often changes a share by 10 to 60% of itself, and typically moves a centre by 0.1 eV, or by 0.3 for an early metal's d and 0.7 for a metal's p."}, "notes": ["Our DFT code projects the states on free atoms' orbitals, made orthogonal by Löwdin's method, and our own script averages over energy, so counts and shares are approximate.", "A shell's centre is the mean energy of the middle 80% of its filled states, over all its element's atoms, and its marks are the means around their 10% and 90% points. Its count includes its share of the bonds, so a formally empty shell has one too.", "What a shell has below the lowest energy that is counted, as in the 2s bands of N, O and F, is left out, so its count can be short.", "Energies are from the valence-band top, and states are counted down to −12 eV, or −17 for Cs 5p and Tl 6s. A shell may have gaps between its marks, so its centre is a mean and needn't be a level. Weight in a distant band can pull a mark far out, and the centre too.", "The shares of the highest filled and the lowest empty state are means over any states that are degenerate with them. Those within 0.3 eV can differ, since a flatter band nearby can outweigh that state.", "The rest of the states lies in shells that aren't named, such as most elements' outer s, or in no orbital, as between the atoms. Most metals' empty p shells aren't projected on, so their neighbours' counts and shares take in part of that weight.", "The empty d shell of Cs isn't projected on, so the other atoms' shares take in part of that weight.", "These states are calculated without spin–orbit coupling, which would split Cs 5p and Tl 6p.", "The remaining notes are on the crystal's structure and ground state.", "In a wide-gap oxide of Ti, V, Nb, Ta, Mo or W, the gap in r²SCAN is typically 0 to 15% below the measured edge of absorption, by our tests."], "structure": {"cell": {"a": 5.77, "b": 15.424, "c": 5.459}, "sites": [["Cs", "4c", 0, 0.2448, 0.25], ["Tl", "4c", 0, 0.5852, 0.25], ["Ti", "4c", 0, 0.9579, 0.25], ["O", "4c", 0, 0.8452, 0.25], ["O", "8e", 0.2179, 0, 0]], "relaxed_in": "r²SCAN", "starting_structure": "a guess, made by putting other elements into another crystal's structure, and relaxing or resizing it with learned potentials"}, "values": {"filled_shells": {"Cs 5p": {"electrons_per_atom": 5.9, "centre_eV": -7.89, "lower_mark_eV": -8.4, "upper_mark_eV": -7.3}, "Tl 6s": {"electrons_per_atom": 1.7, "centre_eV": -3.34, "lower_mark_eV": -5.5, "upper_mark_eV": -0.3}, "Tl 6p": {"electrons_per_atom": 0.8, "centre_eV": -2.52, "lower_mark_eV": -7.0, "upper_mark_eV": -0.3}, "Ti 3d": {"electrons_per_atom": 2.0, "centre_eV": -2.76, "lower_mark_eV": -4.3, "upper_mark_eV": -1.6}, "O 2p": {"electrons_per_atom": 4.9, "centre_eV": -2.21, "lower_mark_eV": -4.1, "upper_mark_eV": -0.8}}, "shares_within_0.3_eV_of_the_valence_band_top_percent": {"O 2p": 58, "Tl 6s": 24, "Tl 6p": 12, "Ti 3d": 1, "the rest": 5}, "shares_within_0.3_eV_of_the_conduction_band_bottom_percent": {"Ti 3d": 75, "Tl 6p": 13, "O 2p": 7, "the rest": 5}, "shares_of_the_highest_filled_state_percent": {"O 2p": 59, "Tl 6s": 24, "Tl 6p": 13, "Ti 3d": 1, "the rest": 4}, "shares_of_the_lowest_empty_state_percent": {"Ti 3d": 72, "Tl 6p": 18, "O 2p": 4, "the rest": 6}}, "ground_state": {"method": "r²SCAN", "program": "our DFT code", "energy_above_hull_meV_per_atom": 2, "magnetic_order": "none"}, "notes_on_the_results": {"notes": ["The highest energy at which Cs 5p holds most of the states is −7.28 eV, and the next band begins 1.60 eV above that."]}, "run_times": {"this_property": ["Our DFT code, r²SCAN single point with density of states (12 atoms, 5×5×5 k-mesh, 10×10×10 k-mesh for the density of states): 29 s on 16 vCPUs (Intel Xeon)."]}}